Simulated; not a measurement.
{"title": "Ordered monolayers of R–PO(OH)₂ (R = biphenyl-4-yl) on bare Ni(111)", "method": "Plane-wave PAW DFT in VASP 6.6.1, at 0 K with no vibrations. rev-vdW-DF2 relaxed the structures, and r²SCAN+rVV10, optB88-vdW and BEEF-vdW are single points on those. The three vdW-DFs use VASP's recommended PAW datasets at 500 eV, and r²SCAN+rVV10 harder ones at 600 eV. The single points have real-space projectors, a dipole correction and on a metal a finer mesh of k-points than the relaxations. Smearing is Gaussian, of 0.15 eV on a metal and otherwise 0.03, and energies are extrapolated to none. At each density, rigid molecules with extended chains were packed from random starts, the learned potential PET-MAD-S with D3 relaxed and varied the best of those, and DFT relaxed the lowest few. The free molecule is the lowest of up to four conformers, with its chain extended. A second search on the potential began from the lowest arrangements of the heads and their protons that it had found with ethyl tails. The face is a ferromagnet, with collinear spins.", "known_errors": "This kind of calculation missed our marks against measured monolayers, each of which was compared at its measured density, or else at the one with the lowest energy per molecule. For 33 layers the change of work function was off by 0.5 to 0.6 eV (69 to 87%, by the functional), mostly too negative, which is about as poor as guessing one value. Only 8 of those were measured from a clean face, and there rev-vdW-DF2 was off by 0.4 eV (56%). The tilts of 22 were off by 23° (109%), mostly too large. The thicknesses of 13 were off by 18%, and the densities of 18 by 19%, both mostly too small. The energies are unchecked. A second, harder search of 55 random layers found a packing over 0.1 eV lower for 3 of them, by up to 0.3 eV (16%). It moved their changes of work function, which depend strongly on the packing, by about 0.14 eV (12%) on average, and by up to 1.6 eV. Finer k-points moved 16 layers' energies by at most 0.02 eV (0.3% on average). The layer is a perfect crystal with at most three molecules in its cell, on a flat face. So small a cell can space the heads unevenly, which overstates a layer's crowding. A real layer has disordered chains, domains and pinholes, and may rebuild the face, as thiolates do on Cu, Ag and Au by binding adatoms. The search started from the stated form of the head, with acidic protons free to move, so another form may be lower. No barrier to forming the layer, or to its falling apart, was calculated. The energies leave out the entropy that a gas loses on binding, and any solvent, so they don't by themselves say which density forms. ", "face": {"name": "bare Ni(111)", "made": "The slab was cut from the bulk crystal, with 4 atomic layers. The lowest 2 are held at the bulk's places. It keeps the lattice constants of r²SCAN+rVV10, and was relaxed again in each layer's own cell."}, "molecule": {"formula": "C₁₂H₁₁O₃P", "smiles": "OP(=O)(O)c1ccc(cc1)c1ccccc1", "R": "biphenyl-4-yl"}, "equation": "R–PO(OH)₂ → RPO₃H* + ½ H₂", "notation": "* marks what is on the face, and a negative energy is downhill from the clean face and the gas. A tilt is from the face's normal, and the thickness runs from the clean face's highest atom to each molecule's highest, both other than H, and is averaged over the cell's molecules. The change of work function is that of the vacuum level over the face, against that under the slab. The change of moment is the whole cell's spin less the clean slab's, and is uncertain by about 0.2 μB, a third of a thiolate's.", "layers": [{"molecules_per_nm²": 4.81, "area_per_molecule_Å²": 20.8, "molecules_in_the_cell": 2, "k_points": "7×7, and 5×5 in r²SCAN+rVV10", "energy_of_the_equation_per_molecule_eV": {"rev-vdW-DF2": -2.05, "r²SCAN+rVV10": -2.51, "optB88-vdW": -2.48, "BEEF-vdW": -1.1}, "energy_per_area_in_rev-vdW-DF2_eV_per_nm²": -9.8, "change_of_work_function_eV": {"rev-vdW-DF2": -1.62, "r²SCAN+rVV10": -1.53, "optB88-vdW": -1.56, "BEEF-vdW": -1.42}, "change_of_moment_per_molecule_μB": {"rev-vdW-DF2": 0.2, "r²SCAN+rVV10": 0.2, "optB88-vdW": 0.1, "BEEF-vdW": 0.2}, "work_function_of_the_clean_slab_eV": {"rev-vdW-DF2": 5.36, "r²SCAN+rVV10": 5.0, "optB88-vdW": 5.39, "BEEF-vdW": 5.27}, "tilt_of_each_tail_degrees": [25, 27], "thickness_Å": 10.9, "each_molecule's_bonds_to_the_face_Å": ["O–Ni 1.92, O–Ni 2.01", "O–Ni 1.94, O–Ni 1.99"], "packings_relaxed_with_the_potential": 236, "DFT's_other_packings_above_it_eV_per_molecule": [0.11, 0.13, 0.16, 0.19]}, {"molecules_per_nm²": 3.85, "area_per_molecule_Å²": 26.0, "molecules_in_the_cell": 2, "k_points": "4×9, and 3×6 in r²SCAN+rVV10", "energy_of_the_equation_per_molecule_eV": {"rev-vdW-DF2": -2.14, "r²SCAN+rVV10": -2.63, "optB88-vdW": -2.52, "BEEF-vdW": -1.51}, "energy_per_area_in_rev-vdW-DF2_eV_per_nm²": -8.2, "change_of_work_function_eV": {"rev-vdW-DF2": -2.0, "r²SCAN+rVV10": -1.96, "optB88-vdW": -1.95, "BEEF-vdW": -1.83}, "change_of_moment_per_molecule_μB": {"rev-vdW-DF2": 0.2, "r²SCAN+rVV10": 0.1, "optB88-vdW": 0.2, "BEEF-vdW": 0.2}, "work_function_of_the_clean_slab_eV": {"rev-vdW-DF2": 5.37, "r²SCAN+rVV10": 5.01, "optB88-vdW": 5.39, "BEEF-vdW": 5.28}, "tilt_of_each_tail_degrees": [28, 39], "thickness_Å": 10.2, "each_molecule's_bonds_to_the_face_Å": ["O–Ni 2.05, O–Ni 2.06", "O–Ni 2.03, O–Ni 2.07, O–Ni 2.13, O–Ni 2.13"], "packings_relaxed_with_the_potential": 238, "DFT's_other_packings_above_it_eV_per_molecule": [0.08, 0.13, 0.14]}, {"molecules_per_nm²": 3.21, "area_per_molecule_Å²": 31.2, "molecules_in_the_cell": 1, "k_points": "6×10, and 4×7 in r²SCAN+rVV10", "energy_of_the_equation_per_molecule_eV": {"rev-vdW-DF2": -2.1, "r²SCAN+rVV10": -2.53, "optB88-vdW": -2.48, "BEEF-vdW": -1.52}, "energy_per_area_in_rev-vdW-DF2_eV_per_nm²": -6.7, "change_of_work_function_eV": {"rev-vdW-DF2": -1.22, "r²SCAN+rVV10": -1.16, "optB88-vdW": -1.18, "BEEF-vdW": -1.07}, "change_of_moment_per_molecule_μB": {"rev-vdW-DF2": 0.3, "r²SCAN+rVV10": 0.1, "optB88-vdW": 0.2, "BEEF-vdW": 0.3}, "work_function_of_the_clean_slab_eV": {"rev-vdW-DF2": 5.37, "r²SCAN+rVV10": 5.04, "optB88-vdW": 5.39, "BEEF-vdW": 5.28}, "tilt_of_each_tail_degrees": [46], "thickness_Å": 9.2, "each_molecule's_bonds_to_the_face_Å": ["O–Ni 1.94, O–Ni 2.00"], "packings_relaxed_with_the_potential": 230, "DFT's_other_packings_above_it_eV_per_molecule": [0.01, 0.07]}], "between_the_densities": {"molecules_per_nm²_with_the_lowest_energy_per_molecule": {"rev-vdW-DF2": 3.85, "r²SCAN+rVV10": 3.85, "optB88-vdW": 3.85, "BEEF-vdW": 3.21}, "one_density_is_within_0.05_eV_of_the_lowest_in_every_method": true, "energy_of_each_added_molecule_eV": {"from 3.21 to 3.85 per nm²": {"rev-vdW-DF2": -2.3, "r²SCAN+rVV10": -3.1, "optB88-vdW": -2.8, "BEEF-vdW": -1.4}, "from 3.85 to 4.81 per nm²": {"rev-vdW-DF2": -1.7, "r²SCAN+rVV10": -2.0, "optB88-vdW": -2.3, "BEEF-vdW": 0.5}}, "note": "An added molecule's energy is a small difference between two layers, which magnifies their errors several times."}, "structure_of_one_layer": {"molecules_per_nm²": 4.81, "cell_Å": [[-1.225, 6.366, 0.0], [-6.126, -2.122, 0.0], [0.0, 0.0, 36.0]], "atoms_Å": ["Ni -1.23 3.54 1.00 held", "Ni -6.13 0.71 3.00 held", "Ni -4.91 0.01 5.00", "Ni -3.69 -0.71 6.96", "Ni -2.45 5.66 1.00 held", "Ni -1.23 4.95 3.00 held", "Ni -6.10 2.13 5.04", "Ni -4.90 1.39 7.11", "Ni -4.90 1.41 1.00 held", "Ni -3.68 0.71 3.00 held", "Ni -2.44 0.01 5.05", "Ni -2.48 5.63 7.09", "Ni -6.13 3.54 1.00 held", "Ni -4.90 2.83 3.00 held", "Ni -3.67 2.11 5.04", "Ni -2.42 1.44 7.14", "Ni -6.13 -0.71 1.00 held", "Ni -4.90 -1.41 3.00 held", "Ni -4.91 4.24 5.02", "Ni -3.68 3.53 6.97", "Ni -2.45 1.41 1.00 held", "Ni -1.23 0.71 3.00 held", "Ni -7.35 4.22 5.05", "Ni -6.13 3.55 7.15", "Ni -3.68 3.54 1.00 held", "Ni -2.45 2.83 3.00 held", "Ni -1.23 2.11 5.01", "Ni -6.13 -0.71 6.97", "Ni -3.68 -0.71 1.00 held", "Ni -3.68 4.95 3.00 held", "Ni -2.46 4.25 5.00", "Ni -1.22 3.53 6.93", "O -6.08 7.63 9.02", "P -4.81 7.49 9.87", "O -3.57 8.09 9.13", "O -4.57 5.99 10.24", "C -5.00 8.27 11.47", "C -4.52 7.61 12.61", "C -4.62 8.21 13.87", "C -5.20 9.48 14.04", "C -5.69 10.12 12.89", "C -5.58 9.54 11.62", "C -5.27 10.10 15.38", "C -5.86 11.36 15.57", "C -5.98 11.94 16.83", "C -5.50 11.26 17.96", "C -4.89 10.02 17.80", "C -4.77 9.45 16.53", "H -3.78 5.56 9.73", "H -4.05 6.63 12.51", "H -4.23 7.66 14.72", "H -6.16 11.10 12.95", "H -5.97 10.07 10.76", "H -6.26 11.91 14.71", "H -6.46 12.91 16.94", "H -5.61 11.71 18.95", "H -4.50 9.48 18.66", "H -4.27 8.49 16.44", "O -2.59 5.16 9.02", "P -1.28 5.14 9.87", "O -0.15 5.80 9.08", "O -1.08 3.65 10.33", "C -1.42 5.98 11.45", "C -1.63 5.24 12.63", "C -1.68 5.88 13.86", "C -1.53 7.27 13.98", "C -1.31 8.00 12.79", "C -1.25 7.37 11.55", "C -1.61 7.94 15.31", "C -1.45 9.33 15.45", "C -1.48 9.95 16.70", "C -1.67 9.19 17.86", "C -1.86 7.81 17.74", "C -1.83 7.20 16.49", "H -1.55 2.91 9.80", "H -1.74 4.16 12.57", "H -1.85 5.26 14.74", "H -1.19 9.08 12.81", "H -1.06 7.96 10.66", "H -1.29 9.96 14.57", "H -1.35 11.03 16.77", "H -1.68 9.67 18.83", "H -2.02 7.20 18.63", "H -1.98 6.12 16.45"]}, "run_times": ["rev-vdW-DF2 relaxation of a molecule in VASP, with the learned potential PET-MAD-S choosing the steps, 3 runs (27 atoms): 525 to 1,001 s each on 32 vCPUs (AMD EPYC).", "single points of a molecule in VASP, in rev-vdW-DF2, optB88-vdW, BEEF-vdW (27 atoms): 571 s on 32 vCPUs (AMD EPYC).", "single points of a molecule in VASP, in r²SCAN+rVV10 (27 atoms): 366 s on 32 vCPUs (AMD EPYC).", "rev-vdW-DF2 relaxation of a molecule in VASP, with the learned potential PET-MAD-S choosing the steps (2 atoms): 160 s on 8 vCPUs (AMD EPYC).", "single points of a molecule in VASP, in rev-vdW-DF2, optB88-vdW, BEEF-vdW (2 atoms): 206 s on 8 vCPUs (AMD EPYC).", "single points of a molecule in VASP, in r²SCAN+rVV10 (2 atoms): 183 s on 8 vCPUs (AMD EPYC).", "search over packings with the learned potential PET-MAD-S and D3, 12 runs (56 to 92 atoms): 382 to 901 s each on 32 vCPUs (AMD EPYC, Intel Xeon).", "rev-vdW-DF2 relaxation in VASP, with the learned potential PET-MAD-S choosing the steps, 9 runs (84 to 92 atoms): 4,783 to 18,035 s each on 32 vCPUs (AMD EPYC).", "rev-vdW-DF2 relaxation in VASP, with the learned potential PET-MAD-S choosing the steps, 13 runs (24 to 50 atoms): 1,140 to 10,901 s each on 16 vCPUs (AMD EPYC, Intel Xeon).", "single points in VASP, in rev-vdW-DF2, optB88-vdW, BEEF-vdW, with spin, 14 runs (24 to 92 atoms): 2,037 to 17,410 s each on 32 vCPUs (AMD EPYC, Intel Xeon).", "single points in VASP, in r²SCAN+rVV10, with spin, 6 runs (24 to 92 atoms): 5,380 to 16,732 s each on 32 vCPUs (AMD EPYC, Intel Xeon).", "search over packings with the learned potential PET-MAD-S and D3, 6 runs (36 to 50 atoms): 173 to 531 s each on 16 vCPUs (AMD EPYC, Intel Xeon)."]}